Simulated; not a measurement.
{"formula": "La4RuCu3", "space_group": "P4/mmm", "property": "plasma frequency and Fermi velocity", "method": {"name": "r²SCAN", "program": "The DFT code and BoltzTraP2 26.3.1", "known_error": "In our tests on 28 metals, its plasma frequencies missed the measured ones by 13% in the median and were mostly too high, most of all in the magnets Fe and FeSn, at 1.7 and 2.6 times the measured."}, "notes": ["BoltzTraP2 interpolated the bands from 693 irreducible k-points. The sums over the Fermi surface are at 300 K, without spin–orbit coupling. The plasma frequency is Drude's, unscreened. All electrons are taken to have one mean free path λ, which isn't calculated. Correlations that make electrons heavier are left out."], "structure": {"cell": {"a": 3.59, "c": 14.79}, "sites": [["La", "2g", 0, 0, 0.1179], ["La", "2g", 0, 0, 0.3727], ["Ru", "1c", 0.5, 0.5, 0], ["Cu", "1d", 0.5, 0.5, 0.5], ["Cu", "2h", 0.5, 0.5, 0.2524]], "relaxed_in": "r²SCAN", "starting_structure": "a guess, made by putting other elements into a known structure and scaling its cell"}, "values": {"plasma_frequency_eV": 4.15, "rms_fermi_velocity_1e5_m_per_s": 4.65, "resistivity_times_mean_free_path_1e-16_ohm_m2": 14.2, "lowest_plasma_frequency_eV": 3.3, "highest_plasma_frequency_eV": 4.52, "resistivity_times_mean_free_path_along_best_axis_1e-16_ohm_m2": 12.2, "resistivity_times_mean_free_path_along_worst_axis_1e-16_ohm_m2": 21.1}, "ground_state": {"method": "r²SCAN", "program": "dft", "energy_above_hull_meV_per_atom": 113, "magnetic_order": "none"}, "notes_on_the_results": {"notes": ["The plasma frequency is 4.52 eV in the ab plane and 3.30 along c, with a root mean square of 4.15. On their own k-mesh, these sums have 0.73 states per eV and atom at the Fermi level.", "The resistivity times λ is 12.2 × 10⁻¹⁶ Ω m² in the ab plane and 21.1 along c, with a harmonic mean of 14.2."]}, "run_times": {"this_property": ["r²SCAN single point with band energies, 2 runs (8 atoms, 256 k-points): 21 s (bands at 56 k-points) and 28 s (bands at 112 k-points) on 4 vCPUs (Intel Xeon).", "r²SCAN single point with band energies, 5 runs (8 atoms, 256 k-points): from 8 s (bands at 275 k-points) to 24 s (bands at 693 k-points) on 16 vCPUs, summing to 69 s.", "BoltzTraP2, band interpolation and Boltzmann transport, 4 runs (8 atoms, 7 bands): from 4 s (56 irreducible k-points) to 6 s (693 irreducible k-points) on 4 vCPUs (AMD EPYC), summing to 20 s.", "Together these used 23 vCPU-minutes."]}}